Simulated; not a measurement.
{"material": "Fm-3m LuS(100) on P2/c Lu₂WO₆(100)", "family": "metals on semiconductors and insulators", "design": {"substrate": "Lu2WO6", "film": "LuS", "fit": 1}, "method": "One abrupt interface between two stoichiometric slabs in vacuum, at 0 K, with the film strained to the substrate. Indices are on the axes of each space group's standard setting. Each crystal was relaxed beforehand in r²SCAN+rVV10 in VASP. The learned potential PET-MAD ranked its faces and endings, and with D3 chose the arrangement, and but for magnetic metals and some other magnets set the film's thinning and inner displacements and each slab's far face, which DFT holds as they are. r²SCAN+rVV10 in our DFT code (PAW, 480 eV, dipole correction) relaxed up to 6 Å on each side of the interface, and the same atoms of each slab alone, for up to three pairs of endings. The values are those of the pair with the highest work of separation less the cost of its two cuts, which is the potential's less what the bare slabs gain in DFT. Band edges are those of the unstrained bulk crystals in HSE06, plus any spin–orbit shift from r²SCAN in VASP, lined up by the atoms' potentials in each slab's middle, and followed to the interface along any field there.", "check_against_measurements": {"summary": "The barriers were compared with published measurements on 249 pairs, whatever face was measured and with a pair's two barriers related by its measured gap, and were 0.45 eV off for electrons and 0.53 for holes (root mean square), with the largest misses on wide gaps. Their differences between two substrates under one metal beat predicting none, though for electrons only narrowly without the gaps of over 5 eV, but those between two metals on one substrate didn't: they were 0.44 eV off against 0.38, though 70% of those measured at 0.2 eV or more had the right sign. The works were compared with those of 62 pairs, mostly from liquid drops on ceramics or glass and then raised by 28% (the median by which the solid metals' calculated surface energies exceed their liquids' measured surface tensions), and were 0.76 J/m² too high on average, most of all on nitrides, SiC and diamond, and their differences were worse than predicting none (1.04 against 0.54 J/m²). The dipole is unchecked. Where two metals' barriers were calculated to differ by 0.65 eV or more, the measured difference was typically a third of that, so a ranking of metals is the calculation's, and may not hold in real contacts. The 25 electron barriers that were calculated at 0.6 eV or less, with 1.5 eV or more for holes, were 0.5 eV too low on average. About a fifth of the library was added after this comparison: most of its magnets, ordered alloys and semimetals, every crystal of over 24 atoms, and those with Pr, Nd or a noble gas. Eleven electron barriers with those metals, seven of them Cr's, were then 0.77 eV off, or 0.43 without Cr on BN, which was 2.2 eV too low. Three more were stopped unfinished.", "properties": {"electron barrier": {"bar": "missed, with an error in a change of substrate of 0.63 eV, against a bar of 0.40 and 1.31 for predicting no change", "least_change_taken_as_resolved": "0.65 eV"}, "hole barrier": {"bar": "missed, with an error in a change of substrate of 0.80 eV, against a bar of 0.40 and 1.71 for predicting no change", "least_change_taken_as_resolved": "0.8 eV"}}, "failed": {"a barrier's change between two metals on one substrate": "an error of 0.44 eV, against a bar of 0.40 and 0.38 for predicting no change", "work of separation": "an error in a change of 1.04 J/m², against a bar of 0.45 and 0.54 for predicting no change"}}, "known_limit": "Against measurements of liquid metals on crystals with a gap, this method's works of separation did worse than predicting no change. They are those of ideal, clean faces, and can be many times the measured ones, above all on diamond, SiC and nitrides. Where our DFT code holds a lanthanide's 4f shell in the core, it uses pslibrary's PAW files with an added f projector. That projector was set by agreement with VASP, so a repeat in VASP isn't wholly independent.", "warnings": ["The 4f electrons of Lu are held in the core, as for a trivalent atom, by pslibrary's PAW files with an added f projector that was set by agreement with VASP.", "Only those faces of Lu₂WO₆ that have small cells were tried, so it may have one of lower energy.", "Nothing tests how far the two crystals would react in time, or whether this interface could be grown. Other faces, endings or oxygen contents can give very different values."], "caution": "Some of these results are doubtful; see the notes after them.", "substrate": {"formula": "Lu2WO6", "space_group": "P2/c", "lattice_lengths_A": [7.454, 5.209, 11.105], "face": "(100)", "cells_in_the_ending": 1, "outer_planes_before_relaxing": "LuO₂, O₂ at 1.1 Å, W₂O₂ at 1.7 Å, Lu₂O₂ at 2.2 Å (the cut goes through a plane of Lu₂O₄, and leaves it partly filled, with LuO₂)", "on_the_relaxed_bare_face": "each element's outermost atom lies at a depth of 0.0 Å for O, 0.6 Å for Lu and 1.4 Å for W", "hse06_gap_eV": 4.74, "r2scan_rvv10_gap_without_spin_orbit_coupling_eV": 3.73, "spin_orbit_coupling_included": true, "bare_ionisation_energy_eV": 7.6, "bare_electron_affinity_eV": 2.86}, "film": {"formula": "LuS", "space_group": "Fm-3m", "lattice_lengths_A": [5.339, 5.339, 5.339], "face": "(100)", "cells_in_the_ending": 1, "outer_planes_before_relaxing": "LuS, LuS at 2.7 Å", "on_the_relaxed_bare_face": "each element's outermost atom lies at a depth of 0.0 Å for S and 0.4 Å for Lu", "note": "The lattice lengths are the unstrained crystal's, and the bare levels the strained film's.", "bare_work_function_eV": 2.36}, "fit": "4 cells of LuS(100) on 1 of Lu₂WO₆(100), with [001] along [010], in 57.8 Å² and 148 atoms; the film is strained by +4.0% and −2.5% in the plane and +0.1% along its normal", "values": {"electron_barrier_eV": 0.42, "hole_barrier_eV": 4.32, "work_of_separation_J_per_m2": 2.05, "shortest_distance_across_A": 2.06, "interface_dipole_eV": -0.92}, "standard_errors": {}, "definitions": {"electron_barrier_eV": "The substrate's conduction edge less the Fermi level.", "hole_barrier_eV": "The Fermi level less the substrate's valence edge.", "work_of_separation_J_per_m2": "The energy to part the interface into two relaxed slabs, with the film still strained.", "shortest_distance_across_A": "The shortest distance between an atom of the substrate and one of the film.", "interface_dipole_eV": "How far joining raises the film's levels against the substrate's, from where a common vacuum level puts them."}, "search": ["the learned potential PET-MAD, with D3's dispersion, relaxed 32 placings of 2 pairs of endings, and has a work of separation of 1.93 J/m² for this one", "Lu₂WO₆ ends, before relaxing and in one cell of its face, in LuO₂, O₂ at 1.1 Å, W₂O₂ at 1.7 Å, Lu₂O₂ at 2.2 Å (the cut goes through a plane of Lu₂O₄, and leaves it partly filled, with LuO₂)", "LuS ends, before relaxing and in one cell of its face, in LuS, LuS at 2.7 Å"], "other_endings": ["in the same DFT with Lu₂WO₆ ending in another arrangement of the same planes, which ranks 0.29 J/m² behind: electron barrier 0.36 eV, hole barrier 4.38 eV, dipole −1.63 eV and work of separation 1.67 J/m², with a bare ionisation energy of 8.37 eV for Lu₂WO₆ and Lu–O nearest across (its joined cell's furthest atom, of O, moved 1.07 Å; less sure, for charge in r²SCAN's own bands)"], "bonding": "shortest distance across 2.06 Å (Lu–O, the film's atom first); contacts within 1.17 times their covalent radii and 0.7 Å of both atoms' shortest: Lu–O 13.8 per nm² at 2.06–2.36 Å, S–Lu 1.7 per nm² at 2.62 Å, Lu–W 1.7 per nm² at 2.85 Å", "structure": {"cell_A": [[5.209, 0.0, 0.0], [0.0, 11.105, 0.0], [0.0, 0.0, 48.0]], "symbols": "O Lu O O O O O W W O O Lu Lu O O O O Lu Lu O O O O Lu Lu O O W W O O O O O O Lu Lu O O O O O O W W O O Lu Lu O O O O Lu Lu O O O O Lu Lu O O W W O O O O O O Lu Lu O O O O O O W W O O Lu Lu O O O O Lu Lu O O O O Lu Lu O O W W O O O O O Lu O Lu S Lu S Lu S Lu S Lu S Lu S Lu S Lu S Lu S Lu S Lu S Lu S Lu S Lu S Lu S Lu S Lu S Lu S Lu S Lu S", "substrate_atoms": 108, "positions_from_the_learned_potential_A": [[4.79, 1.45, 6.73], [0.75, 3.29, 7.09], [4.37, 4.45, 6.98], [1.75, 5.36, 7.56], [2.9, 10.81, 7.55], [2.58, 2.43, 8.29], [2.7, 7.94, 8.5], [1.39, 6.66, 8.73], [3.88, 1.04, 8.21], [0.24, 8.17, 8.79], [5.13, 2.8, 8.99], [1.64, 9.89, 9.06], [3.66, 4.36, 8.88], [0.02, 0.21, 9.2], [5.15, 5.83, 9.62], [2.48, 6.04, 10.12], [2.74, 0.49, 10.05], [1.26, 2.02, 10.5], [4.03, 7.63, 10.46], [2.82, 3.53, 10.94], [2.41, 9.06, 10.93], [5.1, 9.32, 11.5], [0.19, 3.72, 11.65], [3.56, 10.86, 11.93], [1.63, 5.26, 12.0], [5.03, 1.34, 12.0], [0.19, 6.94, 12.04], [3.93, 3.01, 12.53], [1.28, 8.57, 12.53], [2.7, 7.25, 12.6], [2.5, 1.69, 12.6], [3.39, 4.67, 13.18], [1.82, 10.22, 13.18], [4.48, 10.68, 14.01], [0.73, 5.12, 14.01], [0.96, 1.07, 14.12], [4.25, 6.62, 14.12], [0.73, 8.11, 14.23], [4.48, 2.56, 14.23], [1.82, 3.02, 15.06], [3.39, 8.57, 15.06], [2.5, 0.44, 15.64], [2.7, 5.99, 15.64], [1.28, 4.67, 15.71], [3.93, 10.22, 15.71], [0.19, 6.33, 16.2], [5.02, 0.78, 16.2], [1.64, 7.95, 16.26], [3.57, 2.4, 16.26], [0.17, 9.49, 16.65], [5.04, 3.93, 16.65], [2.41, 4.15, 17.29], [2.8, 9.7, 17.29], [1.24, 0.11, 17.72], [3.97, 5.66, 17.72], [2.8, 1.61, 18.15], [2.41, 7.17, 18.15], [5.04, 7.38, 18.79], [0.17, 1.83, 18.79], [3.57, 8.92, 19.18], [1.64, 3.37, 19.18], [5.02, 10.54, 19.24], [0.19, 4.98, 19.24], [3.93, 1.09, 19.73], [1.28, 6.64, 19.73], [2.7, 5.32, 19.8], [2.5, 10.88, 19.8], [3.39, 2.75, 20.38], [1.82, 8.3, 20.38], [4.48, 8.76, 21.21], [0.73, 3.2, 21.21], [0.96, 10.25, 21.32], [4.25, 4.7, 21.32], [0.73, 6.19, 21.43], [4.48, 0.64, 21.43], [1.82, 1.09, 22.26], [3.39, 6.65, 22.26], [2.48, 9.55, 22.94], [2.67, 4.09, 22.84], [1.27, 2.73, 22.88], [3.93, 8.29, 22.89], [0.19, 4.43, 23.31], [5.01, 9.97, 23.43], [1.61, 6.03, 23.5], [3.55, 0.46, 23.52], [0.16, 7.6, 23.85], [5.02, 2.02, 23.79], [2.35, 2.28, 24.58], [2.8, 7.67, 24.62], [1.25, 9.25, 24.92], [3.93, 3.81, 24.66], [2.64, 10.89, 25.43], [2.44, 5.05, 25.64], [5.11, 5.67, 25.7], [0.05, 10.95, 25.97], [3.42, 6.84, 26.51], [1.43, 1.41, 26.42], [4.96, 8.49, 26.9], [0.0, 3.12, 26.24], [3.88, 10.12, 26.88], [0.93, 4.93, 27.02], [1.92, 3.53, 27.96], [2.4, 8.91, 27.07], [3.1, 0.85, 27.74], [1.69, 6.48, 27.88], [0.3, 1.5, 28.51], [4.02, 2.94, 27.93], [4.46, 5.16, 28.23], [4.03, 5.35, 40.95], [1.42, 5.35, 41.27], [1.42, 5.35, 38.45], [4.03, 5.35, 38.39], [4.03, 5.35, 35.76], [1.42, 5.35, 35.76], [1.41, 5.34, 33.16], [4.02, 5.39, 33.04], [4.0, 5.57, 30.25], [1.4, 5.22, 30.57], [4.03, 10.9, 40.95], [1.42, 10.9, 41.27], [1.42, 10.9, 38.45], [4.03, 10.9, 38.39], [4.03, 10.9, 35.76], [1.42, 10.9, 35.76], [1.44, 10.86, 33.07], [4.05, 10.91, 32.99], [4.17, 0.03, 29.56], [1.54, 10.78, 30.41], [1.42, 8.12, 40.95], [4.03, 8.12, 41.27], [4.03, 8.13, 38.45], [1.42, 8.13, 38.39], [1.42, 8.12, 35.76], [4.03, 8.12, 35.76], [4.03, 8.17, 33.04], [1.43, 8.11, 33.05], [1.09, 8.4, 28.67], [4.01, 8.19, 30.24], [1.42, 2.57, 40.95], [4.03, 2.57, 41.27], [4.03, 2.57, 38.45], [1.42, 2.57, 38.39], [1.42, 2.57, 35.76], [4.03, 2.57, 35.76], [4.01, 2.57, 33.19], [1.4, 2.53, 32.99], [1.35, 2.49, 30.04], [3.94, 2.75, 30.57]], "relaxed_positions_A": [[4.79, 1.45, 6.73], [0.75, 3.29, 7.09], [4.37, 4.45, 6.98], [1.75, 5.36, 7.56], [2.9, 10.81, 7.55], [2.58, 2.43, 8.29], [2.7, 7.94, 8.5], [1.39, 6.66, 8.73], [3.88, 1.04, 8.21], [0.24, 8.17, 8.79], [5.13, 2.8, 8.99], [1.64, 9.89, 9.06], [3.66, 4.36, 8.88], [0.02, 0.21, 9.2], [5.15, 5.83, 9.62], [2.48, 6.04, 10.12], [2.74, 0.49, 10.05], [1.26, 2.02, 10.5], [4.03, 7.63, 10.46], [2.82, 3.53, 10.94], [2.41, 9.06, 10.93], [5.1, 9.32, 11.5], [0.19, 3.72, 11.65], [3.56, 10.86, 11.93], [1.63, 5.26, 12.0], [5.03, 1.34, 12.0], [0.19, 6.94, 12.04], [3.93, 3.01, 12.53], [1.28, 8.57, 12.53], [2.7, 7.25, 12.6], [2.5, 1.69, 12.6], [3.39, 4.67, 13.18], [1.82, 10.22, 13.18], [4.48, 10.68, 14.01], [0.73, 5.12, 14.01], [0.96, 1.07, 14.12], [4.25, 6.62, 14.12], [0.73, 8.11, 14.23], [4.48, 2.56, 14.23], [1.82, 3.02, 15.06], [3.39, 8.57, 15.06], [2.5, 0.44, 15.64], [2.7, 5.99, 15.64], [1.28, 4.67, 15.71], [3.93, 10.22, 15.71], [0.19, 6.33, 16.2], [5.02, 0.78, 16.2], [1.64, 7.95, 16.26], [3.57, 2.4, 16.26], [0.17, 9.49, 16.65], [5.04, 3.93, 16.65], [2.41, 4.15, 17.29], [2.8, 9.7, 17.29], [1.24, 0.11, 17.72], [3.97, 5.66, 17.72], [2.8, 1.61, 18.15], [2.41, 7.17, 18.15], [5.04, 7.38, 18.79], [0.17, 1.83, 18.79], [3.57, 8.92, 19.18], [1.64, 3.37, 19.18], [5.02, 10.54, 19.24], [0.19, 4.98, 19.24], [3.93, 1.09, 19.73], [1.28, 6.64, 19.73], [2.7, 5.32, 19.8], [2.5, 10.88, 19.8], [3.39, 2.75, 20.38], [1.82, 8.3, 20.38], [4.48, 8.76, 21.21], [0.73, 3.2, 21.21], [0.96, 10.25, 21.32], [4.25, 4.7, 21.32], [0.73, 6.19, 21.43], [4.48, 0.64, 21.43], [1.82, 1.09, 22.26], [3.39, 6.65, 22.26], [2.48, 9.59, 22.91], [2.69, 4.11, 22.8], [1.26, 2.74, 22.9], [3.93, 8.29, 22.91], [0.19, 4.45, 23.3], [5.02, 10.0, 23.4], [1.62, 6.03, 23.52], [3.54, 0.46, 23.49], [0.19, 7.62, 23.84], [4.97, 2.04, 23.73], [2.33, 2.31, 24.56], [2.81, 7.71, 24.57], [1.27, 9.3, 24.88], [3.92, 3.84, 24.64], [2.67, 10.93, 25.37], [2.41, 5.12, 25.52], [5.05, 5.65, 25.66], [0.12, 10.92, 25.97], [3.4, 6.84, 26.48], [1.42, 1.43, 26.42], [4.91, 8.51, 26.91], [-0.05, 3.06, 26.16], [3.85, 10.12, 26.83], [0.89, 4.91, 26.97], [1.95, 3.45, 27.85], [2.36, 8.89, 26.94], [3.16, 0.83, 27.65], [1.71, 6.48, 27.82], [0.32, 1.5, 28.42], [4.04, 2.98, 27.88], [4.43, 5.2, 28.16], [4.04, 5.31, 40.87], [1.44, 5.31, 41.19], [1.44, 5.32, 38.37], [4.04, 5.31, 38.31], [4.04, 5.31, 35.68], [1.44, 5.31, 35.68], [1.42, 5.33, 33.05], [4.02, 5.35, 32.97], [4.01, 5.53, 30.17], [1.41, 5.16, 30.48], [4.04, 10.86, 40.87], [1.44, 10.87, 41.19], [1.44, 10.87, 38.37], [4.04, 10.87, 38.31], [4.04, 10.86, 35.68], [1.44, 10.86, 35.68], [1.45, 10.81, 32.95], [4.06, 10.88, 32.93], [4.17, 0.06, 29.46], [1.55, 10.75, 30.31], [1.44, 8.09, 40.87], [4.04, 8.09, 41.19], [4.04, 8.09, 38.37], [1.44, 8.09, 38.31], [1.44, 8.09, 35.68], [4.04, 8.09, 35.68], [4.04, 8.13, 32.89], [1.44, 8.08, 32.98], [1.14, 8.38, 28.58], [4.01, 8.17, 30.15], [1.44, 2.54, 40.87], [4.04, 2.54, 41.19], [4.04, 2.54, 38.37], [1.44, 2.54, 38.31], [1.44, 2.54, 35.68], [4.04, 2.54, 35.68], [4.02, 2.54, 33.09], [1.42, 2.5, 32.93], [1.37, 2.46, 29.9], [3.96, 2.73, 30.49]], "largest_force_eV_per_A": 0.078}, "notes_on_the_results": {"warnings": ["The slab of Lu₂WO₆ carries a field, by which its levels are put 0.12 eV lower at the interface than in its middle. The values are less sure for that.", "Lu₂WO₆'s bare levels, and so the dipole, are those of its partly filled plane, and may be far from a real surface's. So may the line-up, where the crystals hardly bond.", "The joined cell has rearranged, moving an atom of O in Lu₂WO₆ by 1.8 Å and an atom of Lu in LuS by 1.8 Å, and another search could end elsewhere.", "Alone, the slab of Lu₂WO₆ has rearranged, moving an atom of O by 1.2 Å. Its bare levels are that slab's, and the work is measured against it."]}, "run_times": ["structure search with the learned potential PET-MAD and D3 (148 atoms): 397 s on 16 vCPUs (AMD EPYC).", "r²SCAN+rVV10 potentials and edges of a bulk crystal in our DFT code (36 atoms): 31 s on 16 vCPUs (AMD EPYC).", "HSE06 band edges of a bulk crystal in our DFT code (36 atoms): 98 s on 60 vCPUs (AMD EPYC).", "r²SCAN+rVV10 relaxation of a slab in our DFT code, 7 runs (40 to 148 atoms): 113 to 7,711 s each on 16 vCPUs (Intel Xeon).", "r²SCAN+rVV10 single point of a slab in our DFT code, 5 runs (40 to 148 atoms): 97 to 4,803 s each on 16 vCPUs (Intel Xeon)."]}